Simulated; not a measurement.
{"material": "P6₃/mmc Ti₂AlC(0001) on I-4 BAsO₄(100)", "family": "metals on semiconductors and insulators", "design": {"substrate": "BAsO4", "film": "Ti2AlC", "fit": 1}, "method": "One abrupt interface between two stoichiometric slabs in vacuum, at 0 K, with the film strained to the substrate. Indices are on the axes of each space group's standard setting. Each crystal was relaxed beforehand in r²SCAN+rVV10 in VASP. The learned potential PET-MAD ranked its faces and endings, and with D3 chose the arrangement, and but for magnetic metals and some other magnets set the film's thinning and inner displacements and each slab's far face, which DFT holds as they are. r²SCAN+rVV10 in our DFT code (PAW, 480 eV, dipole correction) relaxed up to 6 Å on each side of the interface, and the same atoms of each slab alone, for up to three pairs of endings. The values are those of the pair with the highest work of separation less the cost of its two cuts, which is the potential's less what the bare slabs gain in DFT. Band edges are those of the unstrained bulk crystals in HSE06, plus any spin–orbit shift from r²SCAN in VASP, lined up by the atoms' potentials in each slab's middle, and followed to the interface along any field there.", "check_against_measurements": {"summary": "The barriers were compared with published measurements on 249 pairs, whatever face was measured and with a pair's two barriers related by its measured gap, and were 0.45 eV off for electrons and 0.53 for holes (root mean square), with the largest misses on wide gaps. Their differences between two substrates under one metal beat predicting none, though for electrons only narrowly without the gaps of over 5 eV, but those between two metals on one substrate didn't: they were 0.44 eV off against 0.38, though 70% of those measured at 0.2 eV or more had the right sign. The works were compared with those of 62 pairs, mostly from liquid drops on ceramics or glass and then raised by 28% (the median by which the solid metals' calculated surface energies exceed their liquids' measured surface tensions), and were 0.76 J/m² too high on average, most of all on nitrides, SiC and diamond, and their differences were worse than predicting none (1.04 against 0.54 J/m²). The dipole is unchecked. Where two metals' barriers were calculated to differ by 0.65 eV or more, the measured difference was typically a third of that, so a ranking of metals is the calculation's, and may not hold in real contacts. The 25 electron barriers that were calculated at 0.6 eV or less, with 1.5 eV or more for holes, were 0.5 eV too low on average. About a fifth of the library was added after this comparison: most of its magnets, ordered alloys and semimetals, every crystal of over 24 atoms, and those with Pr, Nd or a noble gas. Eleven electron barriers with those metals, seven of them Cr's, were then 0.77 eV off, or 0.43 without Cr on BN, which was 2.2 eV too low. Three more were stopped unfinished.", "properties": {"electron barrier": {"bar": "missed, with an error in a change of substrate of 0.63 eV, against a bar of 0.40 and 1.31 for predicting no change", "least_change_taken_as_resolved": "0.65 eV"}, "hole barrier": {"bar": "missed, with an error in a change of substrate of 0.80 eV, against a bar of 0.40 and 1.71 for predicting no change", "least_change_taken_as_resolved": "0.8 eV"}}, "failed": {"a barrier's change between two metals on one substrate": "an error of 0.44 eV, against a bar of 0.40 and 0.38 for predicting no change", "work of separation": "an error in a change of 1.04 J/m², against a bar of 0.45 and 0.54 for predicting no change"}}, "known_limit": "Against measurements of liquid metals on crystals with a gap, this method's works of separation did worse than predicting no change. They are those of ideal, clean faces, and can be many times the measured ones, above all on diamond, SiC and nitrides. Our DFT code often warns that a k-mesh, which is shifted off Γ, lacks the crystal's symmetry. For 107 bulk crystals with that warning, the HSE06 gaps were within 0.1 eV of VASP's. Its effect on the slabs is untested.", "warnings": ["Nothing tests how far the two crystals would react in time, or whether this interface could be grown. Other faces, endings or oxygen contents can give very different values."], "caution": "Some of these results are doubtful; see the notes after them.", "substrate": {"formula": "BAsO4", "space_group": "I-4", "lattice_lengths_A": [4.447, 4.447, 6.805], "face": "(100)", "cells_in_the_ending": 1, "outer_planes_before_relaxing": "O, O at 0.5 Å, BAs at 1.2 Å, O₂ at 2.1 Å (the cut goes through a plane of O₃, and leaves it partly filled, with O)", "on_the_relaxed_bare_face": "each element's outermost atom lies at a depth of 0.0 Å for O, 1.1 Å for As and 1.6 Å for B", "hse06_gap_eV": 6.74, "r2scan_rvv10_gap_without_spin_orbit_coupling_eV": 5.36, "spin_orbit_coupling_included": true, "bare_ionisation_energy_eV": 11.2, "bare_electron_affinity_eV": 4.46}, "film": {"formula": "Ti2AlC", "space_group": "P6_3/mmc", "lattice_lengths_A": [3.052, 3.052, 13.682], "face": "(0001)", "cells_in_the_ending": 1, "outer_planes_before_relaxing": "Ti, C at 1.1 Å, Ti at 2.3 Å", "on_the_relaxed_bare_face": "each element's outermost atom lies at a depth of 0.0 Å for Ti, 1.1 Å for C and 4.5 Å for Al", "note": "The lattice lengths are the unstrained crystal's, and the bare levels the strained film's.", "bare_work_function_eV": 4.81}, "fit": "11 cells of Ti₂AlC(0001) on 3 of BAsO₄(100), with [5-4-10] along [011], in 90.8 Å² and 250 atoms; the film is strained by +2.4% and −0.1% in the plane and −0.5% along its normal", "values": {"electron_barrier_eV": 1.83, "hole_barrier_eV": 4.91, "work_of_separation_J_per_m2": 4.89, "shortest_distance_across_A": 1.92, "interface_dipole_eV": -1.48}, "standard_errors": {}, "definitions": {"electron_barrier_eV": "The substrate's conduction edge less the Fermi level.", "hole_barrier_eV": "The Fermi level less the substrate's valence edge.", "work_of_separation_J_per_m2": "The energy to part the interface into two relaxed slabs, with the film still strained.", "shortest_distance_across_A": "The shortest distance between an atom of the substrate and one of the film.", "interface_dipole_eV": "How far joining raises the film's levels against the substrate's, from where a common vacuum level puts them."}, "search": ["the learned potential PET-MAD, with D3's dispersion, relaxed 32 placings of 2 pairs of endings, and has a work of separation of 5.16 J/m² for this one", "BAsO₄ ends, before relaxing and in one cell of its face, in O, O at 0.5 Å, BAs at 1.2 Å, O₂ at 2.1 Å (the cut goes through a plane of O₃, and leaves it partly filled, with O)", "Ti₂AlC ends, before relaxing and in one cell of its face, in Ti, C at 1.1 Å, Ti at 2.3 Å"], "other_endings": [], "bonding": "shortest distance across 1.92 Å (Ti–O, the film's atom first); contacts within 1.17 times their covalent radii and 0.7 Å of both atoms' shortest: Ti–O 23.1 per nm² at 1.92–2.33 Å, Ti–B 2.2 per nm² at 2.47–2.59 Å, Ti–As 4.4 per nm² at 2.57–2.91 Å", "structure": {"cell_A": [[4.447, 6.805, 0.0], [-8.894, 6.805, 0.0], [0.0, 0.0, 46.08]], "symbols": "O O B As O O O O B As O O O O B As O O O O B As O O O O B As O O O O B As O O O O B As O O O O B As O O O O B As O O O O B As O O O O B As O O O O B As O O O O B As O O O O B As O O O O B As O O O O B As O O O O B As O O O O B As O O O O B As O O O O B As O O O O B As O O O O B As O O O O B As O O O O B As O O O O B As O O O O B As O O O O B As O O Al Ti C Ti Al Ti C Ti Al Ti C Ti Al Ti C Ti Al Ti C Ti Al Ti C Ti Al Ti C Ti Al Ti C Ti Al Ti C Ti Al Ti C Ti Al Ti C Ti Al Ti C Ti Al Ti C Ti Al Ti C Ti Al Ti C Ti Al Ti C Ti Al Ti C Ti Al Ti C Ti Al Ti C Ti Al Ti C Ti Al Ti C Ti Al Ti C Ti", "substrate_atoms": 162, "positions_from_the_learned_potential_A": [[-1.49, 10.86, 6.68], [-3.52, 12.74, 7.37], [-4.31, 6.54, 8.31], [-2.17, 11.75, 7.82], [-5.6, 6.2, 8.56], [-3.75, 7.59, 9.02], [-2.9, 11.06, 9.22], [-1.25, 9.41, 9.5], [-2.23, 10.25, 10.2], [-4.48, 8.53, 10.25], [-3.24, 9.44, 10.93], [-1.5, 11.01, 11.23], [-0.73, 7.6, 11.47], [-3.45, 12.81, 11.73], [-4.45, 6.8, 12.46], [-6.67, 5.1, 12.46], [-5.44, 6.01, 13.19], [-3.71, 7.6, 13.45], [-2.96, 11.01, 13.69], [-1.23, 9.41, 13.95], [-2.22, 10.21, 14.68], [-4.45, 8.51, 14.68], [-3.22, 9.41, 15.42], [-1.49, 11.01, 15.68], [-0.73, 7.6, 15.92], [-3.46, 12.81, 16.17], [-4.45, 6.8, 16.91], [-2.22, 11.91, 16.91], [-5.44, 6.01, 17.64], [-3.71, 7.6, 17.9], [-2.96, 11.01, 18.14], [-1.23, 9.41, 18.4], [-2.22, 10.21, 19.13], [-4.45, 8.51, 19.13], [-3.22, 9.41, 19.86], [-1.49, 11.01, 20.12], [-0.73, 7.6, 20.36], [-3.46, 12.81, 20.62], [-4.46, 6.82, 21.34], [-6.66, 5.11, 21.34], [-5.43, 6.02, 22.08], [-3.74, 7.65, 22.38], [-2.87, 11.06, 22.65], [-1.21, 9.4, 22.86], [-2.12, 10.28, 23.64], [-4.38, 8.69, 23.52], [-3.13, 9.45, 24.36], [-1.31, 11.01, 24.61], [-0.81, 7.51, 24.75], [-7.56, 6.12, 25.15], [-5.21, 7.85, 26.09], [-6.32, 5.1, 26.06], [-6.32, 8.37, 26.78], [-4.33, 10.55, 27.11], [-5.94, 10.86, 6.68], [0.92, 5.93, 7.37], [-4.31, 13.34, 8.31], [2.28, 4.95, 7.82], [3.29, 6.2, 8.56], [-8.19, 7.59, 9.02], [1.55, 4.26, 9.22], [-5.69, 9.41, 9.5], [2.21, 3.44, 10.2], [-0.03, 1.73, 10.25], [1.21, 2.64, 10.93], [-5.95, 11.01, 11.23], [-5.18, 7.6, 11.47], [0.99, 6.01, 11.73], [0.0, 0.0, 12.46], [2.22, 5.1, 12.46], [3.46, 6.01, 13.19], [-8.16, 7.6, 13.45], [1.49, 4.2, 13.69], [-5.68, 9.41, 13.95], [2.22, 3.4, 14.68], [0.0, 1.7, 14.68], [1.23, 2.6, 15.42], [-5.94, 11.01, 15.68], [-5.18, 7.6, 15.92], [0.99, 6.01, 16.17], [0.0, 0.0, 16.91], [2.22, 5.1, 16.91], [3.46, 6.01, 17.64], [-8.16, 7.6, 17.9], [1.49, 4.2, 18.14], [-5.68, 9.41, 18.4], [2.22, 3.4, 19.13], [0.0, 1.7, 19.13], [1.23, 2.6, 19.86], [-5.94, 11.01, 20.12], [-5.18, 7.6, 20.36], [0.99, 6.01, 20.62], [4.44, 6.81, 21.32], [2.24, 5.12, 21.33], [3.46, 6.02, 22.08], [-8.12, 7.63, 22.29], [1.47, 4.28, 22.59], [-5.57, 9.69, 22.88], [2.23, 3.58, 23.62], [0.1, 1.75, 23.51], [1.31, 2.62, 24.28], [2.78, 4.45, 24.64], [-5.19, 7.76, 24.72], [1.04, 6.48, 25.94], [-8.63, 6.8, 25.59], [1.97, 4.74, 26.17], [4.35, 6.88, 26.92], [-0.67, 3.08, 27.03], [-1.49, 4.06, 6.68], [-3.52, 5.93, 7.37], [0.14, 6.54, 8.31], [-2.17, 4.95, 7.82], [-1.15, 6.2, 8.56], [0.7, 7.59, 9.02], [-2.9, 4.26, 9.22], [-1.25, 2.6, 9.5], [-2.23, 3.44, 10.2], [-0.03, 8.53, 10.25], [-3.24, 2.64, 10.93], [-1.5, 4.21, 11.23], [-0.73, 0.8, 11.47], [-3.45, 6.01, 11.73], [0.0, 6.8, 12.46], [-2.22, 5.1, 12.46], [-0.99, 6.01, 13.19], [0.73, 7.6, 13.45], [-2.96, 4.2, 13.69], [-1.23, 2.6, 13.95], [-2.22, 3.4, 14.68], [-0.0, 8.51, 14.68], [-3.22, 2.6, 15.42], [-1.49, 4.2, 15.68], [-0.73, 0.8, 15.92], [-3.46, 6.01, 16.17], [0.0, 6.8, 16.91], [-2.22, 5.1, 16.91], [-0.99, 6.01, 17.64], [0.73, 7.6, 17.9], [-2.96, 4.2, 18.14], [-1.23, 2.6, 18.4], [-2.22, 3.4, 19.13], [0.0, 8.51, 19.13], [-3.22, 2.6, 19.86], [-1.49, 4.2, 20.12], [-0.73, 0.8, 20.36], [-3.46, 6.01, 20.62], [-0.02, 6.77, 21.32], [-2.24, 5.08, 21.33], [-1.02, 5.98, 22.08], [0.73, 7.53, 22.36], [-2.98, 4.13, 22.55], [-1.18, 2.67, 22.93], [-2.24, 3.4, 23.6], [0.0, 8.46, 23.53], [-3.22, 2.5, 24.33], [-1.82, 4.31, 24.65], [-0.54, 0.76, 24.76], [-4.06, 7.61, 26.86], [-0.3, 6.72, 25.75], [-3.25, 5.16, 25.18], [-1.16, 6.3, 26.75], [-3.42, 4.4, 26.8], [-1.07, 6.27, 39.4], [0.7, 6.48, 37.18], [-0.38, 7.92, 36.03], [-1.05, 6.27, 34.89], [0.71, 6.47, 32.65], [-1.06, 6.28, 30.37], [-0.39, 7.94, 29.17], [0.66, 6.47, 28.11], [-0.67, 3.18, 39.4], [1.1, 3.39, 37.18], [0.02, 4.83, 36.03], [-0.65, 3.18, 34.89], [1.11, 3.38, 32.65], [-0.65, 3.19, 30.41], [0.03, 4.83, 29.24], [1.02, 3.36, 28.05], [1.35, 8.13, 39.4], [-1.33, 1.53, 37.18], [-2.4, 2.97, 36.03], [1.37, 8.13, 34.89], [-1.31, 1.53, 32.65], [1.37, 8.13, 30.34], [-2.4, 2.97, 29.25], [-1.19, 1.55, 28.08], [-6.73, 8.75, 39.4], [-4.96, 8.95, 37.18], [-6.04, 10.4, 36.03], [-6.71, 8.75, 34.89], [-4.95, 8.95, 32.65], [-6.71, 8.75, 30.44], [-6.06, 10.41, 29.32], [-4.93, 9.03, 28.21], [4.18, 6.89, 39.4], [-7.39, 7.1, 37.18], [0.43, 1.74, 36.03], [4.2, 6.89, 34.89], [-7.38, 7.09, 32.65], [4.17, 6.88, 30.42], [0.44, 1.72, 29.31], [-7.34, 7.12, 28.2], [1.76, 5.04, 39.4], [-5.37, 12.05, 37.18], [2.45, 6.68, 36.03], [1.78, 5.03, 34.89], [-5.36, 12.04, 32.65], [1.78, 5.04, 30.39], [2.45, 6.68, 29.22], [-5.29, 12.0, 28.09], [-3.9, 7.51, 39.4], [-2.13, 7.72, 37.18], [-3.21, 9.16, 36.03], [-3.88, 7.51, 34.89], [-2.12, 7.71, 32.65], [-3.88, 7.48, 30.43], [-3.21, 9.14, 29.34], [-2.21, 7.65, 28.09], [-6.33, 5.65, 39.4], [-4.56, 5.86, 37.18], [-5.64, 7.3, 36.03], [-6.31, 5.65, 34.89], [-4.55, 5.86, 32.65], [-6.28, 5.63, 30.43], [-5.62, 7.29, 29.34], [-4.6, 5.85, 28.04], [-4.31, 10.6, 39.4], [-2.54, 10.81, 37.18], [-3.61, 12.25, 36.03], [-4.29, 10.6, 34.89], [-2.53, 10.81, 32.65], [-4.29, 10.6, 30.48], [-3.6, 12.26, 29.34], [-2.7, 10.79, 28.16], [-3.5, 4.42, 39.4], [-1.73, 4.62, 37.18], [-2.81, 6.07, 36.03], [-3.48, 4.42, 34.89], [-1.72, 4.62, 32.65], [-3.46, 4.44, 30.39], [-2.81, 6.07, 29.23], [-1.66, 4.52, 28.02], [-1.48, 9.37, 39.4], [0.29, 9.57, 37.18], [-5.23, 4.21, 36.03], [-1.46, 9.36, 34.89], [0.3, 9.57, 32.65], [-1.43, 9.35, 30.37], [-5.24, 4.22, 29.26], [0.3, 9.72, 28.13]], "relaxed_positions_A": [[-1.49, 10.86, 6.68], [-3.52, 12.74, 7.37], [-4.31, 6.54, 8.31], [-2.17, 11.75, 7.82], [-5.6, 6.2, 8.56], [-3.75, 7.59, 9.02], [-2.9, 11.06, 9.22], [-1.25, 9.41, 9.5], [-2.23, 10.25, 10.2], [-4.48, 8.53, 10.25], [-3.24, 9.44, 10.93], [-1.5, 11.01, 11.23], [-0.73, 7.6, 11.47], [-3.45, 12.81, 11.73], [-4.45, 6.8, 12.46], [-6.67, 5.1, 12.46], [-5.44, 6.01, 13.19], [-3.71, 7.6, 13.45], [-2.96, 11.01, 13.69], [-1.23, 9.41, 13.95], [-2.22, 10.21, 14.68], [-4.45, 8.51, 14.68], [-3.22, 9.41, 15.42], [-1.49, 11.01, 15.68], [-0.73, 7.6, 15.92], [-3.46, 12.81, 16.17], [-4.45, 6.8, 16.91], [-2.22, 11.91, 16.91], [-5.44, 6.01, 17.64], [-3.71, 7.6, 17.9], [-2.96, 11.01, 18.14], [-1.23, 9.41, 18.4], [-2.22, 10.21, 19.13], [-4.45, 8.51, 19.13], [-3.22, 9.41, 19.86], [-1.49, 11.01, 20.12], [-0.73, 7.6, 20.36], [-3.46, 12.81, 20.62], [-4.47, 6.8, 21.35], [-6.68, 5.09, 21.35], [-5.46, 6.0, 22.07], [-3.78, 7.61, 22.39], [-2.96, 10.94, 22.53], [-1.34, 9.2, 22.79], [-2.2, 10.19, 23.55], [-4.45, 8.63, 23.55], [-3.21, 9.45, 24.33], [-1.34, 10.94, 24.36], [-0.75, 7.44, 24.78], [-7.39, 6.01, 25.18], [-5.05, 7.9, 26.19], [-5.93, 4.97, 25.93], [-6.12, 8.47, 26.86], [-4.01, 10.66, 27.15], [-5.94, 10.86, 6.68], [0.92, 5.93, 7.37], [-4.31, 13.34, 8.31], [2.28, 4.95, 7.82], [3.29, 6.2, 8.56], [-8.19, 7.59, 9.02], [1.55, 4.26, 9.22], [-5.69, 9.41, 9.5], [2.21, 3.44, 10.2], [-0.03, 1.73, 10.25], [1.21, 2.64, 10.93], [-5.95, 11.01, 11.23], [-5.18, 7.6, 11.47], [0.99, 6.01, 11.73], [0.0, 0.0, 12.46], [2.22, 5.1, 12.46], [3.46, 6.01, 13.19], [-8.16, 7.6, 13.45], [1.49, 4.2, 13.69], [-5.68, 9.41, 13.95], [2.22, 3.4, 14.68], [0.0, 1.7, 14.68], [1.23, 2.6, 15.42], [-5.94, 11.01, 15.68], [-5.18, 7.6, 15.92], [0.99, 6.01, 16.17], [0.0, 0.0, 16.91], [2.22, 5.1, 16.91], [3.46, 6.01, 17.64], [-8.16, 7.6, 17.9], [1.49, 4.2, 18.14], [-5.68, 9.41, 18.4], [2.22, 3.4, 19.13], [0.0, 1.7, 19.13], [1.23, 2.6, 19.86], [-5.94, 11.01, 20.12], [-5.18, 7.6, 20.36], [0.99, 6.01, 20.62], [4.45, 6.81, 21.35], [2.23, 5.11, 21.35], [3.46, 6.01, 22.08], [-8.16, 7.65, 22.31], [1.45, 4.26, 22.58], [-5.66, 9.59, 22.88], [2.19, 3.55, 23.64], [0.06, 1.71, 23.6], [1.26, 2.64, 24.32], [2.8, 4.43, 24.6], [-5.13, 7.71, 24.81], [1.22, 6.55, 25.95], [-8.38, 6.75, 25.66], [2.27, 4.86, 26.22], [4.69, 6.99, 27.01], [-0.42, 3.19, 27.1], [-1.49, 4.06, 6.68], [-3.52, 5.93, 7.37], [0.14, 6.54, 8.31], [-2.17, 4.95, 7.82], [-1.15, 6.2, 8.56], [0.7, 7.59, 9.02], [-2.9, 4.26, 9.22], [-1.25, 2.6, 9.5], [-2.23, 3.44, 10.2], [-0.03, 8.53, 10.25], [-3.24, 2.64, 10.93], [-1.5, 4.21, 11.23], [-0.73, 0.8, 11.47], [-3.45, 6.01, 11.73], [0.0, 6.8, 12.46], [-2.22, 5.1, 12.46], [-0.99, 6.01, 13.19], [0.73, 7.6, 13.45], [-2.96, 4.2, 13.69], [-1.23, 2.6, 13.95], [-2.22, 3.4, 14.68], [0.0, 8.51, 14.68], [-3.22, 2.6, 15.42], [-1.49, 4.2, 15.68], [-0.73, 0.8, 15.92], [-3.46, 6.01, 16.17], [0.0, 6.8, 16.91], [-2.22, 5.1, 16.91], [-0.99, 6.01, 17.64], [0.73, 7.6, 17.9], [-2.96, 4.2, 18.14], [-1.23, 2.6, 18.4], [-2.22, 3.4, 19.13], [0.0, 8.51, 19.13], [-3.22, 2.6, 19.86], [-1.49, 4.2, 20.12], [-0.73, 0.8, 20.36], [-3.46, 6.01, 20.62], [-0.02, 6.76, 21.34], [-2.26, 5.05, 21.36], [-1.03, 5.97, 22.07], [0.71, 7.5, 22.36], [-3.02, 4.08, 22.52], [-1.24, 2.61, 23.04], [-2.33, 3.39, 23.67], [-0.07, 8.41, 23.53], [-3.32, 2.48, 24.32], [-1.96, 4.29, 24.68], [-0.41, 0.64, 24.83], [-3.88, 7.66, 26.91], [-0.14, 6.75, 25.82], [-3.23, 5.38, 25.33], [-0.92, 6.39, 26.89], [-3.15, 4.66, 27.03], [-0.79, 6.37, 39.49], [0.98, 6.58, 37.27], [-0.1, 8.02, 36.12], [-0.77, 6.37, 34.98], [0.99, 6.57, 32.74], [-0.78, 6.38, 30.46], [-0.11, 8.03, 29.23], [0.92, 6.55, 28.17], [-0.39, 3.28, 39.49], [1.38, 3.48, 37.27], [0.31, 4.93, 36.12], [-0.36, 3.28, 34.98], [1.39, 3.48, 32.74], [-0.38, 3.29, 30.5], [0.3, 4.93, 29.32], [1.28, 3.45, 28.14], [1.63, 8.23, 39.49], [-1.04, 1.63, 37.27], [-2.12, 3.07, 36.12], [1.66, 8.22, 34.98], [-1.03, 1.62, 32.74], [1.64, 8.24, 30.4], [-2.13, 3.08, 29.32], [-0.91, 1.67, 28.16], [-6.45, 8.85, 39.49], [-4.68, 9.05, 37.27], [-5.76, 10.49, 36.12], [-6.43, 8.84, 34.98], [-4.67, 9.05, 32.74], [-6.44, 8.87, 30.52], [-5.78, 10.51, 29.37], [-4.65, 9.15, 28.28], [4.46, 6.99, 39.49], [-7.11, 7.19, 37.27], [0.71, 1.83, 36.12], [4.49, 6.99, 34.98], [-7.1, 7.19, 32.74], [4.44, 6.98, 30.5], [0.71, 1.82, 29.38], [-7.06, 7.23, 28.28], [2.04, 5.13, 39.49], [-5.09, 12.14, 37.27], [2.73, 6.78, 36.12], [2.06, 5.13, 34.98], [-5.07, 12.14, 32.74], [2.05, 5.15, 30.44], [2.72, 6.79, 29.27], [-4.99, 12.1, 28.16], [-3.62, 7.61, 39.49], [-1.85, 7.81, 37.27], [-2.93, 9.26, 36.12], [-3.6, 7.61, 34.98], [-1.84, 7.81, 32.74], [-3.6, 7.63, 30.54], [-2.93, 9.26, 29.39], [-1.92, 7.76, 28.19], [-6.05, 5.75, 39.49], [-4.28, 5.96, 37.27], [-5.35, 7.4, 36.12], [-6.02, 5.75, 34.98], [-4.27, 5.95, 32.74], [-6.02, 5.74, 30.52], [-5.35, 7.42, 29.45], [-4.28, 6.01, 28.27], [-4.03, 10.7, 39.49], [-2.26, 10.91, 37.27], [-3.33, 12.35, 36.12], [-4.0, 10.7, 34.98], [-2.24, 10.9, 32.74], [-4.02, 10.72, 30.56], [-3.32, 12.36, 29.4], [-2.4, 10.9, 28.22], [-3.22, 4.51, 39.49], [-1.45, 4.72, 37.27], [-2.52, 6.16, 36.12], [-3.19, 4.51, 34.98], [-1.44, 4.72, 32.74], [-3.18, 4.54, 30.51], [-2.53, 6.19, 29.36], [-1.4, 4.61, 28.13], [-1.2, 9.46, 39.49], [0.57, 9.67, 37.27], [-4.95, 4.31, 36.12], [-1.17, 9.46, 34.98], [0.59, 9.67, 32.74], [-1.16, 9.46, 30.46], [-4.96, 4.33, 29.35], [0.56, 9.87, 28.19]], "largest_force_eV_per_A": 0.067}, "notes_on_the_results": {"warnings": ["BAsO₄'s bare levels, and so the dipole, are those of its partly filled plane, and may be far from a real surface's. So may the line-up, where the crystals hardly bond.", "The joined cell has rearranged, moving an atom of O in BAsO₄ by 2.6 Å, and another search could end elsewhere.", "The crystals have begun to react or mix, and the values include that. These atoms have lost at least half of their shortest bonds to their own crystal, and are bonded to the other: 3 As of BAsO₄ (from O to Ti) and 3 O of BAsO₄ (from As to Ti)."]}, "run_times": ["structure search with the learned potential PET-MAD and D3 (250 atoms): 985 s on 16 vCPUs (AMD EPYC).", "r²SCAN+rVV10 potentials and edges of a bulk crystal in our DFT code (6 atoms): 5 s on 16 vCPUs (AMD EPYC).", "HSE06 band edges of a bulk crystal in our DFT code (6 atoms): 12 s on 16 vCPUs (Intel Xeon).", "r²SCAN+rVV10 relaxation of a slab in our DFT code, 3 runs (88 to 250 atoms): 64 to 1,592 s each on 16 vCPUs (AMD EPYC).", "r²SCAN+rVV10 single point of a slab in our DFT code (250 atoms): 221 s on 60 vCPUs (AMD EPYC).", "r²SCAN+rVV10 single point of a slab in our DFT code, 2 runs (88 to 162 atoms): 100 to 212 s each on 16 vCPUs (AMD EPYC, Intel Xeon)."]}